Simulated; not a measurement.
{"series": "Selective deposition: MoO₂Br₂ [dibromodioxomolybdenum] on a layer of SiMe₂(NMe₂)₂ [bis(dimethylamino)dimethylsilane] on each surface", "what_changes": "the surface", "about": "These values are gathered from the members' own records, and the series may have further members that aren't given here. A pair of members is compared in the methods that have both. The methods disagree on it if two put it in opposite orders, each by more than any stated margin, and it's otherwise too close to tell if one is within that margin. Signs are counted likewise. A percentage is null where the mean size is within the margin. Agreement between methods doesn't show that they're right.", "quantities": [{"quantity": "the whole precursor's adsorption energy on the full layer, in eV", "methods_and_checks": ["Plane-wave PAW DFT on slabs in the DFT code. Learned potentials proposed the structures, r²SCAN+rVV10 converged them, and any other method is a single point on those. Energies have no zero-point terms. Each member has the fastest of its searched reactions, by transition-state theory at 250 °C and 10 Pa, so the sort can change along the series. A product can fall back until its by-product leaves, or until a further step uses it up, which is assumed to take a second. An H atom that splits off an arriving molecule on a metal is assumed not to return. The layer is one packing in a small periodic cell, on an ideal slab, and a missing molecule repeats in every cell. A real layer has a range of gaps, and boundaries and dirt, and can spread aside to make room. A co-reactant can also change it, as by hydrolysing a silane's remaining ligands. So these numbers don't say whether a real film grows. No barrier in a layer has been checked against a measurement. Forty cases on layers were searched again, from another seed and with twice the effort. In r²SCAN+rVV10, 76 bound states moved by 0.06 eV on average (5% of the binding), and three were lower by 0.2 to 0.9 eV. 126 reactions' tops moved by 0.15 eV (13% of their mean distance from the gas's level): 12 were lower by 0.2 to 1.3 eV, and 14 higher by 0.2 to 1.0. So the fastest rate at 250 °C moved over a hundredfold on 17 of 75 faces. Both searches share their potentials and their rules for sites, and can miss the same path. These are calculated steps on ideal slabs, and no forecast of whether or where a film grows, even where the methods agree. A rule that we built on such steps called 22 of 50 published cases of selective deposition rightly (44%), where always saying “no selectivity” gets 25."], "members": [{"member": "amorphous Al₂O₃ with 7.2 OH per nm²", "r²SCAN+rVV10": -1.31, "rev-vdW-DF2": -1.03, "optB88-vdW": -1.26, "HSE06-D3(BJ)": -1.53}, {"member": "amorphous SiO₂ with 4.1 OH per nm²", "r²SCAN+rVV10": -0.86, "rev-vdW-DF2": -0.7, "optB88-vdW": -0.83, "HSE06-D3(BJ)": -0.81}, {"member": "bare Mo(110)", "note": "It binds more strongly beyond a barrier to its entry. It's held by a transfer of charge, with no bond, and so this depends on its coverage.", "r²SCAN+rVV10": -1.56, "rev-vdW-DF2": -1.24, "optB88-vdW": -1.48}, {"member": "bare TiN(100)", "r²SCAN+rVV10": -4.1, "rev-vdW-DF2": -3.38, "optB88-vdW": -3.66}, {"member": "bare W(110)", "r²SCAN+rVV10": -1.48, "rev-vdW-DF2": -0.96, "optB88-vdW": -1.04}], "agreement": {"margin": 0.1, "all methods": {"on_each_member's_sign": {"agree": 5, "disagree": 0}, "on_each_pair's_order": {"agree": 8, "disagree": 1, "too_close_to_tell": 1}}, "rev-vdW-DF2 against r²SCAN+rVV10": {"on_each_member's_sign": {"agree": 5, "disagree": 0}, "on_each_pair's_order": {"agree": 8, "disagree": 0, "too_close_to_tell": 2}, "mean_difference": 0.4, "mean_absolute_difference_as_percent_of_the_mean_size": 21.5, "mean_absolute_difference_in_changes_between_members_as_percent_of_their_mean_size": 20.2}, "optB88-vdW against r²SCAN+rVV10": {"on_each_member's_sign": {"agree": 5, "disagree": 0}, "on_each_pair's_order": {"agree": 8, "disagree": 1, "too_close_to_tell": 1}, "mean_difference": 0.208, "mean_absolute_difference_as_percent_of_the_mean_size": 11.2, "mean_absolute_difference_in_changes_between_members_as_percent_of_their_mean_size": 18.0}, "HSE06-D3(BJ) against r²SCAN+rVV10": {"on_each_member's_sign": {"agree": 2, "disagree": 0}, "on_each_pair's_order": {"agree": 1, "disagree": 0}, "mean_difference": -0.085, "mean_absolute_difference_as_percent_of_the_mean_size": 12.4, "mean_absolute_difference_in_changes_between_members_as_percent_of_their_mean_size": 60.0}}}, {"quantity": "the energy of the fastest reaction's top on the full layer, from the reactants, in eV", "methods_and_checks": ["Plane-wave PAW DFT on slabs in the DFT code. Learned potentials proposed the structures, r²SCAN+rVV10 converged them, and any other method is a single point on those. Energies have no zero-point terms. Each member has the fastest of its searched reactions, by transition-state theory at 250 °C and 10 Pa, so the sort can change along the series. A product can fall back until its by-product leaves, or until a further step uses it up, which is assumed to take a second. An H atom that splits off an arriving molecule on a metal is assumed not to return. The layer is one packing in a small periodic cell, on an ideal slab, and a missing molecule repeats in every cell. A real layer has a range of gaps, and boundaries and dirt, and can spread aside to make room. A co-reactant can also change it, as by hydrolysing a silane's remaining ligands. So these numbers don't say whether a real film grows. No barrier in a layer has been checked against a measurement. Forty cases on layers were searched again, from another seed and with twice the effort. In r²SCAN+rVV10, 76 bound states moved by 0.06 eV on average (5% of the binding), and three were lower by 0.2 to 0.9 eV. 126 reactions' tops moved by 0.15 eV (13% of their mean distance from the gas's level): 12 were lower by 0.2 to 1.3 eV, and 14 higher by 0.2 to 1.0. So the fastest rate at 250 °C moved over a hundredfold on 17 of 75 faces. Both searches share their potentials and their rules for sites, and can miss the same path. These are calculated steps on ideal slabs, and no forecast of whether or where a film grows, even where the methods agree. A rule that we built on such steps called 22 of 50 published cases of selective deposition rightly (44%), where always saying “no selectivity” gets 25."], "members": [{"member": "amorphous Al₂O₃ with 7.2 OH per nm²", "note": "O–H* + MoO₂Br₂ → O–MoO₂Br* + HBr. Somewhere on its path other bonds changed too, or an inhibitor was pushed up.", "r²SCAN+rVV10": -0.38, "rev-vdW-DF2": -0.16, "optB88-vdW": -0.4, "HSE06-D3(BJ)": -0.56}, {"member": "amorphous SiO₂ with 4.1 OH per nm²", "note": "O–H* + MoO₂Br₂ → O–MoO₂Br* + HBr.", "r²SCAN+rVV10": -0.06, "rev-vdW-DF2": 0.22, "optB88-vdW": -0.03, "HSE06-D3(BJ)": 0.01}, {"member": "bare Mo(110)", "note": "MoO₂Br₂ → MoO₂Br₂*, between the inhibitors. Its top is a constrained structure, and no saddle. Somewhere on its path inhibitors have moved across the face, with no barrier calculated for that.", "r²SCAN+rVV10": -1.43, "rev-vdW-DF2": -0.9, "optB88-vdW": -1.21}, {"member": "bare TiN(100)", "note": "MoO₂Br₂ → MoO₂Br* + Br*. Its top is a constrained structure, and no saddle.", "r²SCAN+rVV10": -3.76, "rev-vdW-DF2": -3.08, "optB88-vdW": -3.28}, {"member": "bare W(110)", "note": "[C₂H₆N]* + MoO₂Br₂ → Br* + [C₂H₆N]MoO₂Br*, where the inhibitor's group is in square brackets.", "r²SCAN+rVV10": -3.67, "rev-vdW-DF2": -3.14, "optB88-vdW": -3.25}], "agreement": {"margin": 0.1, "all methods": {"on_each_member's_sign": {"agree": 4, "disagree": 0, "too_close_to_tell": 1}, "on_each_pair's_order": {"agree": 9, "disagree": 0, "too_close_to_tell": 1}}, "rev-vdW-DF2 against r²SCAN+rVV10": {"on_each_member's_sign": {"agree": 4, "disagree": 0, "too_close_to_tell": 1}, "on_each_pair's_order": {"agree": 9, "disagree": 0, "too_close_to_tell": 1}, "mean_difference": 0.448, "mean_absolute_difference_as_percent_of_the_mean_size": 24.1, "mean_absolute_difference_in_changes_between_members_as_percent_of_their_mean_size": 10.9}, "optB88-vdW against r²SCAN+rVV10": {"on_each_member's_sign": {"agree": 4, "disagree": 0, "too_close_to_tell": 1}, "on_each_pair's_order": {"agree": 9, "disagree": 0, "too_close_to_tell": 1}, "mean_difference": 0.226, "mean_absolute_difference_as_percent_of_the_mean_size": 12.6, "mean_absolute_difference_in_changes_between_members_as_percent_of_their_mean_size": 13.0}, "HSE06-D3(BJ) against r²SCAN+rVV10": {"on_each_member's_sign": {"agree": 1, "disagree": 0, "too_close_to_tell": 1}, "on_each_pair's_order": {"agree": 1, "disagree": 0}, "mean_difference": -0.055, "mean_absolute_difference_as_percent_of_the_mean_size": 56.8, "mean_absolute_difference_in_changes_between_members_as_percent_of_their_mean_size": 78.1}}}, {"quantity": "the whole precursor's adsorption energy on the layer with one molecule missing, in eV", "methods_and_checks": ["Plane-wave PAW DFT on slabs in the DFT code. Learned potentials proposed the structures, r²SCAN+rVV10 converged them, and any other method is a single point on those. Energies have no zero-point terms. Each member has the fastest of its searched reactions, by transition-state theory at 250 °C and 10 Pa, so the sort can change along the series. A product can fall back until its by-product leaves, or until a further step uses it up, which is assumed to take a second. An H atom that splits off an arriving molecule on a metal is assumed not to return. The layer is one packing in a small periodic cell, on an ideal slab, and a missing molecule repeats in every cell. A real layer has a range of gaps, and boundaries and dirt, and can spread aside to make room. A co-reactant can also change it, as by hydrolysing a silane's remaining ligands. So these numbers don't say whether a real film grows. No barrier in a layer has been checked against a measurement. Forty cases on layers were searched again, from another seed and with twice the effort. In r²SCAN+rVV10, 76 bound states moved by 0.06 eV on average (5% of the binding), and three were lower by 0.2 to 0.9 eV. 126 reactions' tops moved by 0.15 eV (13% of their mean distance from the gas's level): 12 were lower by 0.2 to 1.3 eV, and 14 higher by 0.2 to 1.0. So the fastest rate at 250 °C moved over a hundredfold on 17 of 75 faces. Both searches share their potentials and their rules for sites, and can miss the same path. These are calculated steps on ideal slabs, and no forecast of whether or where a film grows, even where the methods agree. A rule that we built on such steps called 22 of 50 published cases of selective deposition rightly (44%), where always saying “no selectivity” gets 25."], "members": [{"member": "amorphous Al₂O₃ with 7.2 OH per nm²", "r²SCAN+rVV10": -1.56, "rev-vdW-DF2": -1.23, "optB88-vdW": -1.48, "HSE06-D3(BJ)": -1.74}, {"member": "amorphous SiO₂ with 4.1 OH per nm²", "r²SCAN+rVV10": -0.78, "rev-vdW-DF2": -0.61, "optB88-vdW": -0.77, "HSE06-D3(BJ)": -0.79}, {"member": "bare Mo(110)", "r²SCAN+rVV10": -5.97, "rev-vdW-DF2": -5.43, "optB88-vdW": -5.55}, {"member": "bare TiN(100)", "r²SCAN+rVV10": -5.11, "rev-vdW-DF2": -4.35, "optB88-vdW": -4.59}, {"member": "bare W(110)", "r²SCAN+rVV10": -4.58, "rev-vdW-DF2": -4.03, "optB88-vdW": -4.04}], "agreement": {"margin": 0.1, "all methods": {"on_each_member's_sign": {"agree": 5, "disagree": 0}, "on_each_pair's_order": {"agree": 10, "disagree": 0}}, "rev-vdW-DF2 against r²SCAN+rVV10": {"on_each_member's_sign": {"agree": 5, "disagree": 0}, "on_each_pair's_order": {"agree": 10, "disagree": 0}, "mean_difference": 0.47, "mean_absolute_difference_as_percent_of_the_mean_size": 13.1, "mean_absolute_difference_in_changes_between_members_as_percent_of_their_mean_size": 10.1}, "optB88-vdW against r²SCAN+rVV10": {"on_each_member's_sign": {"agree": 5, "disagree": 0}, "on_each_pair's_order": {"agree": 10, "disagree": 0}, "mean_difference": 0.314, "mean_absolute_difference_as_percent_of_the_mean_size": 8.7, "mean_absolute_difference_in_changes_between_members_as_percent_of_their_mean_size": 10.8}, "HSE06-D3(BJ) against r²SCAN+rVV10": {"on_each_member's_sign": {"agree": 2, "disagree": 0}, "on_each_pair's_order": {"agree": 1, "disagree": 0}, "mean_difference": -0.095, "mean_absolute_difference_as_percent_of_the_mean_size": 8.1, "mean_absolute_difference_in_changes_between_members_as_percent_of_their_mean_size": 21.8}}}, {"quantity": "the energy of the fastest reaction's top on the layer with one molecule missing, from the reactants, in eV", "methods_and_checks": ["Plane-wave PAW DFT on slabs in the DFT code. Learned potentials proposed the structures, r²SCAN+rVV10 converged them, and any other method is a single point on those. Energies have no zero-point terms. Each member has the fastest of its searched reactions, by transition-state theory at 250 °C and 10 Pa, so the sort can change along the series. A product can fall back until its by-product leaves, or until a further step uses it up, which is assumed to take a second. An H atom that splits off an arriving molecule on a metal is assumed not to return. The layer is one packing in a small periodic cell, on an ideal slab, and a missing molecule repeats in every cell. A real layer has a range of gaps, and boundaries and dirt, and can spread aside to make room. A co-reactant can also change it, as by hydrolysing a silane's remaining ligands. So these numbers don't say whether a real film grows. No barrier in a layer has been checked against a measurement. Forty cases on layers were searched again, from another seed and with twice the effort. In r²SCAN+rVV10, 76 bound states moved by 0.06 eV on average (5% of the binding), and three were lower by 0.2 to 0.9 eV. 126 reactions' tops moved by 0.15 eV (13% of their mean distance from the gas's level): 12 were lower by 0.2 to 1.3 eV, and 14 higher by 0.2 to 1.0. So the fastest rate at 250 °C moved over a hundredfold on 17 of 75 faces. Both searches share their potentials and their rules for sites, and can miss the same path. These are calculated steps on ideal slabs, and no forecast of whether or where a film grows, even where the methods agree. A rule that we built on such steps called 22 of 50 published cases of selective deposition rightly (44%), where always saying “no selectivity” gets 25."], "members": [{"member": "amorphous Al₂O₃ with 7.2 OH per nm²", "note": "O–H* + MoO₂Br₂ → O–MoO₂Br* + HBr. Somewhere on its path other bonds changed too, or an inhibitor was pushed up.", "r²SCAN+rVV10": -0.85, "rev-vdW-DF2": -0.59, "optB88-vdW": -0.8, "HSE06-D3(BJ)": -1.02}, {"member": "amorphous SiO₂ with 4.1 OH per nm²", "note": "O–H* + MoO₂Br₂ → O–MoO₂Br* + HBr.", "r²SCAN+rVV10": -0.08, "rev-vdW-DF2": 0.14, "optB88-vdW": -0.08, "HSE06-D3(BJ)": -0.07}, {"member": "bare Mo(110)", "note": "MoO₂Br₂ → MoO₂Br* + Br*. Somewhere on its path other bonds changed too, or an inhibitor was pushed up.", "r²SCAN+rVV10": -5.54, "rev-vdW-DF2": -5.04, "optB88-vdW": -5.12}, {"member": "bare TiN(100)", "note": "MoO₂Br₂ → MoO₂Br* + Br*.", "r²SCAN+rVV10": -4.39, "rev-vdW-DF2": -3.66, "optB88-vdW": -3.93}, {"member": "bare W(110)", "note": "MoO₂Br₂ → its products* (Mo–Br parted). It's taken to have no barrier, which DFT didn't test."}], "agreement": {"margin": 0.1, "all methods": {"on_each_member's_sign": {"agree": 3, "disagree": 0, "too_close_to_tell": 1}, "on_each_pair's_order": {"agree": 6, "disagree": 0}}, "rev-vdW-DF2 against r²SCAN+rVV10": {"on_each_member's_sign": {"agree": 3, "disagree": 0, "too_close_to_tell": 1}, "on_each_pair's_order": {"agree": 6, "disagree": 0}, "mean_difference": 0.427, "mean_absolute_difference_as_percent_of_the_mean_size": 15.7, "mean_absolute_difference_in_changes_between_members_as_percent_of_their_mean_size": 8.9}, "optB88-vdW against r²SCAN+rVV10": {"on_each_member's_sign": {"agree": 3, "disagree": 0, "too_close_to_tell": 1}, "on_each_pair's_order": {"agree": 6, "disagree": 0}, "mean_difference": 0.232, "mean_absolute_difference_as_percent_of_the_mean_size": 8.6, "mean_absolute_difference_in_changes_between_members_as_percent_of_their_mean_size": 8.8}, "HSE06-D3(BJ) against r²SCAN+rVV10": {"on_each_member's_sign": {"agree": 1, "disagree": 0, "too_close_to_tell": 1}, "on_each_pair's_order": {"agree": 1, "disagree": 0}, "mean_difference": -0.08, "mean_absolute_difference_as_percent_of_the_mean_size": 19.4, "mean_absolute_difference_in_changes_between_members_as_percent_of_their_mean_size": 23.4}}}]}